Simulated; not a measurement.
{"material": "Fd-3m TiW(110) [bcc (110)] on I4/mmm La₂O₂Te(103)", "family": "metals on semiconductors and insulators", "design": {"substrate": "La2O2Te", "film": "TiW", "fit": 1}, "method": "One abrupt interface between two stoichiometric slabs in vacuum, at 0 K, with the film strained to the substrate. Indices are on the axes of each space group's standard setting. Each crystal was relaxed beforehand in r²SCAN+rVV10 in VASP. The learned potential PET-MAD ranked its faces and endings, and with D3 chose the arrangement, and but for magnetic metals and some other magnets set the film's thinning and inner displacements and each slab's far face, which DFT holds as they are. r²SCAN+rVV10 in our DFT code (PAW, 480 eV, dipole correction) relaxed up to 6 Å on each side of the interface, and the same atoms of each slab alone, for up to three pairs of endings. The values are those of the pair with the highest work of separation less the cost of its two cuts, which is the potential's less what the bare slabs gain in DFT. Band edges are those of the unstrained bulk crystals in HSE06, plus any spin–orbit shift from r²SCAN in VASP, lined up by the atoms' potentials in each slab's middle, and followed to the interface along any field there.", "check_against_measurements": {"summary": "The barriers were compared with published measurements on 249 pairs, whatever face was measured and with a pair's two barriers related by its measured gap, and were 0.45 eV off for electrons and 0.53 for holes (root mean square), with the largest misses on wide gaps. Their differences between two substrates under one metal beat predicting none, though for electrons only narrowly without the gaps of over 5 eV, but those between two metals on one substrate didn't: they were 0.44 eV off against 0.38, though 70% of those measured at 0.2 eV or more had the right sign. The works were compared with those of 62 pairs, mostly from liquid drops on ceramics or glass and then raised by 28% (the median by which the solid metals' calculated surface energies exceed their liquids' measured surface tensions), and were 0.76 J/m² too high on average, most of all on nitrides, SiC and diamond, and their differences were worse than predicting none (1.04 against 0.54 J/m²). The dipole is unchecked. Where two metals' barriers were calculated to differ by 0.65 eV or more, the measured difference was typically a third of that, so a ranking of metals is the calculation's, and may not hold in real contacts. The 25 electron barriers that were calculated at 0.6 eV or less, with 1.5 eV or more for holes, were 0.5 eV too low on average. About a fifth of the library was added after this comparison: most of its magnets, ordered alloys and semimetals, every crystal of over 24 atoms, and those with Pr, Nd or a noble gas. Eleven electron barriers with those metals, seven of them Cr's, were then 0.77 eV off, or 0.43 without Cr on BN, which was 2.2 eV too low. Three more were stopped unfinished.", "properties": {"electron barrier": {"bar": "missed, with an error in a change of substrate of 0.63 eV, against a bar of 0.40 and 1.31 for predicting no change", "least_change_taken_as_resolved": "0.65 eV"}, "hole barrier": {"bar": "missed, with an error in a change of substrate of 0.80 eV, against a bar of 0.40 and 1.71 for predicting no change", "least_change_taken_as_resolved": "0.8 eV"}}, "failed": {"a barrier's change between two metals on one substrate": "an error of 0.44 eV, against a bar of 0.40 and 0.38 for predicting no change", "work of separation": "an error in a change of 1.04 J/m², against a bar of 0.45 and 0.54 for predicting no change"}}, "known_limit": "Against measurements of liquid metals on crystals with a gap, this method's works of separation did worse than predicting no change. They are those of ideal, clean faces, and can be many times the measured ones, above all on diamond, SiC and nitrides. Our DFT code often warns that a k-mesh, which is shifted off Γ, lacks the crystal's symmetry. For 107 bulk crystals with that warning, the HSE06 gaps were within 0.1 eV of VASP's. Its effect on the slabs is untested.", "warnings": ["TiW is a small ordered cell, which stands for a crystal whose mixed atoms are usually disordered.", "Nothing tests how far the two crystals would react in time, or whether this interface could be grown. Other faces, endings or oxygen contents can give very different values."], "substrate": {"formula": "La2O2Te", "space_group": "I4/mmm", "lattice_lengths_A": [4.113, 4.113, 13.07], "face": "(103)", "cells_in_the_ending": 1, "outer_planes_before_relaxing": "O, La₂Te at 0.7 Å, O at 1.5 Å, O at 3.0 Å", "on_the_relaxed_bare_face": "each element's outermost atom lies at a depth of 0.0 Å for O, 0.7 Å for Te and 0.7 Å for La", "hse06_gap_eV": 2.62, "r2scan_rvv10_gap_without_spin_orbit_coupling_eV": 2.46, "spin_orbit_coupling_included": true, "bare_ionisation_energy_eV": 4.29, "bare_electron_affinity_eV": 1.67}, "film": {"formula": "TiW", "space_group": "Fd-3m", "lattice_lengths_A": [6.341, 6.341, 6.341], "face": "(110)", "cells_in_the_ending": 1, "outer_planes_before_relaxing": "Ti₂W₂, Ti₂W₂ at 2.2 Å", "on_the_relaxed_bare_face": "each element's outermost atom lies at a depth of 0.0 Å for Ti and 0.3 Å for W", "note": "The lattice lengths are the unstrained crystal's, and the bare levels the strained film's.", "bare_work_function_eV": 4.64}, "fit": "4 cells of TiW(110) on 3 of La₂O₂Te(103), with [1-11] along [3-3-1], in 110.9 Å² and 201 atoms; the film is strained by +0.2% and −2.7% in the plane and +1.7% along its normal", "values": {"electron_barrier_eV": 0.8, "hole_barrier_eV": 1.82, "work_of_separation_J_per_m2": 1.74, "shortest_distance_across_A": 1.96, "interface_dipole_eV": 2.17}, "standard_errors": {}, "definitions": {"electron_barrier_eV": "The substrate's conduction edge less the Fermi level.", "hole_barrier_eV": "The Fermi level less the substrate's valence edge.", "work_of_separation_J_per_m2": "The energy to part the interface into two relaxed slabs, with the film still strained.", "shortest_distance_across_A": "The shortest distance between an atom of the substrate and one of the film.", "interface_dipole_eV": "How far joining raises the film's levels against the substrate's, from where a common vacuum level puts them."}, "search": ["the learned potential PET-MAD, with D3's dispersion, relaxed 32 placings, and has a work of separation of 1.77 J/m² for this one", "La₂O₂Te ends, before relaxing and in one cell of its face, in O, La₂Te at 0.7 Å, O at 1.5 Å, O at 3.0 Å", "TiW ends, before relaxing and in one cell of its face, in Ti₂W₂, Ti₂W₂ at 2.2 Å", "TiW's indices are on its ordered cell's axes, and its (110) is the (110) face of its parent bcc"], "other_endings": [], "bonding": "shortest distance across 1.96 Å (Ti–O, the film's atom first); contacts within 1.17 times their covalent radii and 0.7 Å of both atoms' shortest: Ti–O 3.6 per nm² at 1.96–2.30 Å, W–O 2.7 per nm² at 2.19–2.26 Å, Ti–Te 2.7 per nm² at 2.77–3.05 Å, W–Te 1.8 per nm² at 2.82–2.90 Å, W–La 2.7 per nm² at 3.10–3.47 Å, Ti–La 2.7 per nm² at 3.13–3.45 Å", "structure": {"cell_A": [[-6.17, -8.987, 0.0], [6.17, -8.987, 0.0], [0.0, 0.0, 46.08]], "symbols": "O La Te La O O La Te La O O La Te La O O La Te La O O La Te La O O La Te La O O La Te La O O La Te La O O La Te La O O La Te La O O La Te La O O La Te La O O La Te La O O La Te La O O La Te La O O La Te La O O La Te La O O La Te La O O La Te La O O La Te La O O La Te La O Ti Ti W W Ti Ti W W Ti Ti W W Ti Ti W W Ti Ti W W Ti Ti W W Ti Ti W W Ti Ti W W Ti Ti W W Ti Ti W W Ti Ti W W Ti Ti W W Ti Ti W W Ti Ti W W Ti Ti W W Ti Ti W W Ti Ti W W Ti Ti W W Ti Ti W W Ti Ti W W Ti Ti W W Ti Ti W W Ti Ti W W Ti Ti W W", "substrate_atoms": 105, "positions_from_the_learned_potential_A": [[0.0, -4.94, 6.65], [-0.0, -7.22, 7.32], [-0.01, -1.06, 7.31], [-2.06, -4.08, 7.35], [-2.06, -6.32, 8.06], [0.0, -7.66, 9.58], [4.11, -9.98, 10.18], [0.0, -3.89, 10.26], [-2.06, -6.81, 10.41], [-0.0, -0.09, 11.04], [4.11, -10.47, 12.52], [-2.06, -3.76, 13.19], [0.0, -6.68, 13.27], [0.0, -0.61, 13.34], [0.0, -2.89, 14.01], [-2.06, -4.3, 15.51], [-2.06, -6.59, 16.18], [4.11, -9.5, 16.26], [0.0, -3.44, 16.33], [0.0, -5.72, 17.0], [-2.06, -7.13, 18.5], [-0.0, -0.42, 19.17], [-2.06, -3.34, 19.25], [0.0, -6.26, 19.32], [-0.0, -8.54, 20.0], [0.01, -0.92, 21.49], [-0.01, -3.19, 22.14], [-2.07, -6.17, 22.33], [4.13, -9.02, 22.28], [4.14, -11.28, 22.98], [0.0, -3.81, 24.49], [-0.05, -6.12, 24.97], [-2.02, -8.92, 25.58], [4.2, -11.73, 25.34], [-1.79, -5.29, 26.48], [-2.06, -13.93, 6.65], [4.11, -7.22, 7.32], [-2.06, -10.05, 7.31], [2.05, -4.08, 7.35], [2.06, -6.32, 8.06], [4.11, -7.66, 9.58], [-4.12, -9.98, 10.18], [-2.06, -12.88, 10.26], [2.06, -6.81, 10.41], [-2.06, -9.07, 11.04], [-4.11, -10.47, 12.52], [2.06, -3.76, 13.19], [4.11, -6.68, 13.27], [-2.06, -9.6, 13.34], [-2.06, -11.88, 14.01], [2.06, -4.3, 15.51], [2.06, -6.59, 16.18], [-4.11, -9.5, 16.26], [-2.06, -12.42, 16.33], [-2.06, -14.7, 17.0], [2.06, -7.13, 18.5], [-2.06, -9.41, 19.17], [2.06, -3.34, 19.25], [4.11, -6.26, 19.32], [4.11, -8.54, 20.0], [-2.07, -9.91, 21.51], [-2.11, -12.23, 22.09], [2.06, -6.2, 22.37], [-4.12, -9.02, 22.29], [-4.13, -11.3, 22.96], [-2.15, -12.8, 24.45], [4.15, -6.09, 25.25], [1.9, -8.96, 25.58], [-4.14, -11.82, 25.26], [1.62, -5.3, 26.54], [2.06, -13.93, 6.65], [-4.12, -7.22, 7.32], [2.05, -10.05, 7.31], [-0.01, -13.07, 7.35], [-0.0, -15.3, 8.06], [-4.11, -7.66, 9.58], [-0.0, -9.98, 10.18], [2.06, -12.88, 10.26], [-0.0, -15.8, 10.41], [2.06, -9.07, 11.04], [0.0, -10.47, 12.52], [-0.0, -12.75, 13.19], [-4.11, -6.68, 13.27], [2.06, -9.6, 13.34], [2.06, -11.88, 14.01], [0.0, -13.29, 15.51], [-0.0, -15.57, 16.18], [-0.0, -9.5, 16.26], [2.06, -12.42, 16.33], [2.06, -14.7, 17.0], [-0.0, -16.12, 18.5], [2.06, -9.41, 19.17], [0.0, -12.33, 19.25], [-4.11, -6.26, 19.32], [-4.11, -8.54, 20.0], [2.07, -9.91, 21.52], [2.11, -12.2, 22.13], [0.01, -15.08, 22.28], [-0.0, -9.07, 22.25], [-0.01, -11.33, 22.86], [2.15, -12.71, 24.49], [-4.04, -5.92, 25.22], [0.04, -17.87, 25.06], [-0.06, -11.86, 25.1], [0.02, -14.08, 25.91], [-3.15, -6.94, 39.43], [-1.58, -4.69, 39.43], [1.49, -4.69, 39.24], [-0.05, -6.94, 39.24], [-0.05, -4.69, 37.11], [1.5, -6.93, 37.11], [-1.6, -6.93, 37.15], [-3.12, -4.69, 37.15], [-3.13, -6.93, 34.87], [-1.59, -4.69, 34.87], [1.49, -4.69, 34.87], [-0.05, -6.93, 34.87], [-0.05, -4.7, 32.58], [1.46, -6.93, 32.56], [-1.58, -6.94, 32.56], [-3.13, -4.7, 32.6], [-3.11, -6.94, 30.3], [-1.58, -4.72, 30.29], [1.46, -4.7, 30.29], [-0.07, -6.94, 30.2], [-0.06, -4.71, 27.88], [1.53, -6.95, 27.9], [-1.62, -6.97, 27.99], [-3.09, -4.7, 28.13], [3.02, -11.43, 39.43], [4.59, -9.18, 39.43], [-4.68, -9.18, 39.24], [-0.05, -2.45, 39.24], [-0.05, -0.19, 37.11], [1.5, -2.44, 37.11], [-1.6, -2.44, 37.15], [3.05, -9.18, 37.15], [3.04, -11.43, 34.87], [4.58, -9.18, 34.87], [-4.68, -9.18, 34.87], [-0.05, -2.44, 34.87], [-0.04, -0.19, 32.62], [1.51, -2.44, 32.61], [-1.6, -2.44, 32.62], [3.01, -9.18, 32.6], [3.0, -11.43, 30.36], [4.59, -9.16, 30.39], [-4.69, -9.17, 30.37], [-0.06, -2.44, 30.41], [6.03, -9.14, 27.83], [1.39, -2.37, 28.3], [-1.59, -2.36, 28.34], [3.09, -9.16, 28.12], [3.02, -6.94, 39.43], [-1.58, -13.68, 39.43], [1.49, -13.68, 39.24], [-0.05, -15.93, 39.24], [-0.05, -13.68, 37.11], [-4.67, -6.93, 37.11], [4.57, -6.93, 37.15], [3.05, -4.69, 37.15], [3.04, -6.93, 34.87], [-1.59, -13.67, 34.87], [1.49, -13.67, 34.87], [-0.05, -15.92, 34.87], [-0.03, -13.68, 32.59], [-4.66, -6.94, 32.6], [4.57, -6.93, 32.62], [3.03, -4.69, 32.59], [2.98, -6.93, 30.35], [-1.57, -13.66, 30.34], [1.48, -13.69, 30.33], [-0.05, -15.91, 30.39], [-0.08, -13.77, 27.82], [-4.72, -6.99, 28.27], [4.5, -6.91, 28.37], [2.96, -4.67, 28.1], [-3.15, -11.43, 39.43], [-1.58, -9.18, 39.43], [1.49, -9.18, 39.24], [-0.05, -11.43, 39.24], [-0.05, -9.18, 37.11], [1.5, -11.43, 37.11], [-1.6, -11.43, 37.15], [-3.12, -9.18, 37.15], [-3.13, -11.43, 34.87], [-1.59, -9.18, 34.87], [1.49, -9.18, 34.87], [-0.05, -11.43, 34.87], [-0.05, -9.17, 32.55], [1.48, -11.43, 32.58], [-1.57, -11.43, 32.59], [-3.11, -9.18, 32.61], [-3.12, -11.43, 30.35], [-1.58, -9.18, 30.26], [1.47, -9.18, 30.26], [-0.04, -11.44, 30.27], [-0.07, -9.19, 27.82], [1.57, -11.47, 28.11], [-1.67, -11.46, 28.19], [-3.19, -9.2, 28.15]], "relaxed_positions_A": [[0.0, -4.94, 6.65], [-0.0, -7.22, 7.32], [-0.01, -1.06, 7.31], [-2.06, -4.08, 7.35], [-2.06, -6.32, 8.06], [0.0, -7.66, 9.58], [4.11, -9.98, 10.18], [0.0, -3.89, 10.26], [-2.06, -6.81, 10.41], [-0.0, -0.09, 11.04], [4.11, -10.47, 12.52], [-2.06, -3.76, 13.19], [0.0, -6.68, 13.27], [0.0, -0.61, 13.34], [0.0, -2.89, 14.01], [-2.06, -4.3, 15.51], [-2.06, -6.59, 16.18], [4.11, -9.5, 16.26], [0.0, -3.44, 16.33], [0.0, -5.72, 17.0], [-2.06, -7.13, 18.5], [0.0, -0.42, 19.17], [-2.06, -3.34, 19.25], [0.0, -6.26, 19.32], [0.0, -8.54, 20.0], [-0.0, -0.95, 21.47], [-0.01, -3.23, 22.19], [-2.07, -6.19, 22.32], [4.13, -9.05, 22.3], [4.12, -11.32, 22.98], [-0.0, -3.85, 24.48], [-0.05, -6.17, 25.06], [-2.02, -8.95, 25.53], [4.17, -11.81, 25.37], [-1.74, -5.3, 26.53], [-2.06, -13.93, 6.65], [4.11, -7.22, 7.32], [-2.06, -10.05, 7.31], [2.05, -4.08, 7.35], [2.06, -6.32, 8.06], [4.11, -7.66, 9.58], [-4.12, -9.98, 10.18], [-2.06, -12.88, 10.26], [2.06, -6.81, 10.41], [-2.06, -9.07, 11.04], [-4.11, -10.47, 12.52], [2.06, -3.76, 13.19], [4.11, -6.68, 13.27], [-2.06, -9.6, 13.34], [-2.06, -11.88, 14.01], [2.06, -4.3, 15.51], [2.06, -6.59, 16.18], [-4.11, -9.5, 16.26], [-2.06, -12.42, 16.33], [-2.06, -14.7, 17.0], [2.06, -7.13, 18.5], [-2.06, -9.41, 19.17], [2.06, -3.34, 19.25], [4.11, -6.26, 19.32], [4.11, -8.54, 20.0], [-2.07, -9.94, 21.49], [-2.11, -12.26, 22.15], [2.05, -6.23, 22.35], [-4.13, -9.05, 22.31], [-4.13, -11.33, 22.97], [-2.17, -12.85, 24.44], [4.1, -6.1, 25.33], [1.88, -9.03, 25.65], [-4.15, -11.83, 25.34], [1.65, -5.33, 26.57], [2.06, -13.93, 6.65], [-4.12, -7.22, 7.32], [2.05, -10.05, 7.31], [-0.01, -13.07, 7.35], [-0.0, -15.3, 8.06], [-4.11, -7.66, 9.58], [-0.0, -9.98, 10.18], [2.06, -12.88, 10.26], [-0.0, -15.8, 10.41], [2.06, -9.07, 11.04], [0.0, -10.47, 12.52], [0.0, -12.75, 13.19], [-4.11, -6.68, 13.27], [2.06, -9.6, 13.34], [2.06, -11.88, 14.01], [0.0, -13.29, 15.51], [0.0, -15.57, 16.18], [0.0, -9.5, 16.26], [2.06, -12.42, 16.33], [2.06, -14.7, 17.0], [0.0, -16.12, 18.5], [2.06, -9.41, 19.17], [0.0, -12.33, 19.25], [-4.11, -6.26, 19.32], [-4.11, -8.54, 20.0], [2.05, -9.94, 21.5], [2.09, -12.25, 22.17], [-0.0, -15.1, 22.21], [-0.01, -9.1, 22.28], [-0.02, -11.36, 22.9], [2.13, -12.8, 24.46], [-4.07, -6.0, 25.31], [0.0, -17.9, 25.02], [-0.07, -11.91, 25.18], [-0.01, -14.16, 25.92], [-3.13, -6.94, 39.5], [-1.57, -4.69, 39.51], [1.5, -4.69, 39.32], [-0.04, -6.94, 39.32], [-0.04, -4.69, 37.19], [1.51, -6.94, 37.18], [-1.59, -6.94, 37.22], [-3.11, -4.69, 37.22], [-3.12, -6.94, 34.94], [-1.58, -4.69, 34.94], [1.51, -4.69, 34.94], [-0.04, -6.94, 34.94], [-0.03, -4.7, 32.65], [1.47, -6.94, 32.62], [-1.55, -6.95, 32.65], [-3.11, -4.7, 32.66], [-3.03, -6.95, 30.4], [-1.56, -4.7, 30.35], [1.49, -4.7, 30.36], [-0.03, -6.96, 30.26], [-0.02, -4.71, 27.94], [1.58, -6.97, 27.94], [-1.61, -6.98, 28.04], [-3.07, -4.67, 28.2], [3.04, -11.43, 39.5], [4.6, -9.19, 39.51], [-4.66, -9.19, 39.32], [-0.04, -2.45, 39.32], [-0.04, -0.2, 37.19], [1.51, -2.44, 37.18], [-1.59, -2.44, 37.22], [3.06, -9.18, 37.22], [3.05, -11.43, 34.94], [4.59, -9.18, 34.94], [-4.66, -9.18, 34.94], [-0.04, -2.44, 34.94], [-0.03, -0.19, 32.7], [1.53, -2.44, 32.67], [-1.58, -2.45, 32.68], [3.04, -9.18, 32.67], [3.03, -11.43, 30.44], [4.66, -9.18, 30.41], [-4.66, -9.18, 30.42], [-0.02, -2.46, 30.49], [6.08, -9.09, 27.78], [1.45, -2.34, 28.37], [-1.57, -2.35, 28.4], [3.13, -9.17, 28.17], [3.04, -6.94, 39.5], [-1.57, -13.68, 39.51], [1.5, -13.68, 39.32], [-0.04, -15.93, 39.32], [-0.04, -13.68, 37.19], [-4.66, -6.94, 37.18], [4.58, -6.94, 37.22], [3.06, -4.69, 37.22], [3.05, -6.94, 34.94], [-1.58, -13.68, 34.94], [1.51, -13.68, 34.94], [-0.04, -15.92, 34.94], [-0.01, -13.68, 32.68], [-4.63, -6.94, 32.65], [4.58, -6.93, 32.67], [3.04, -4.69, 32.67], [2.99, -6.95, 30.43], [-1.53, -13.67, 30.37], [1.51, -13.67, 30.38], [-0.03, -15.91, 30.5], [-0.08, -13.8, 27.85], [-4.61, -6.97, 28.42], [4.49, -6.94, 28.44], [2.99, -4.66, 28.17], [-3.13, -11.43, 39.5], [-1.57, -9.19, 39.51], [1.5, -9.19, 39.32], [-0.04, -11.44, 39.32], [-0.04, -9.18, 37.19], [1.51, -11.43, 37.18], [-1.59, -11.43, 37.22], [-3.11, -9.18, 37.22], [-3.12, -11.43, 34.94], [-1.58, -9.18, 34.94], [1.51, -9.18, 34.94], [-0.04, -11.43, 34.94], [-0.01, -9.18, 32.6], [1.49, -11.43, 32.63], [-1.56, -11.42, 32.66], [-3.09, -9.18, 32.68], [-3.09, -11.45, 30.41], [-1.57, -9.19, 30.31], [1.5, -9.18, 30.3], [-0.02, -11.41, 30.34], [-0.08, -9.2, 27.87], [1.62, -11.46, 28.17], [-1.67, -11.49, 28.23], [-3.15, -9.18, 28.2]], "largest_force_eV_per_A": 0.023}, "run_times": ["structure search with the learned potential PET-MAD and D3 (201 atoms): 217 s on 16 vCPUs (Intel Xeon).", "r²SCAN+rVV10 potentials and edges of a bulk crystal in our DFT code (5 atoms): 6 s on 16 vCPUs (AMD EPYC).", "HSE06 band edges of a bulk crystal in our DFT code (5 atoms): 17 s on 16 vCPUs (Intel Xeon).", "r²SCAN+rVV10 relaxation of a slab in our DFT code, 3 runs (96 to 201 atoms): 201 to 1,858 s each on 16 vCPUs (AMD EPYC, Intel Xeon).", "r²SCAN+rVV10 single point of a slab in our DFT code (201 atoms): 503 s on 60 vCPUs (AMD EPYC).", "r²SCAN+rVV10 single point of a slab in our DFT code, 2 runs (96 to 105 atoms): 280 to 289 s each on 16 vCPUs (AMD EPYC, Intel Xeon)."]}